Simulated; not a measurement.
{"series": "Reactions with PH3 in the gas: protolysis, by its H–PH2, at a precursor's Br", "what_changes": "the precursor, which may be a fragment of one or the product of its earlier exchanges, and may never have been made", "about": "These values are gathered from the members' own records, and the series may have further members that aren't given here. A pair of members is compared in the methods that have both. The methods disagree on it if two put it in opposite orders, each by more than any stated margin, and it's otherwise too close to tell if one is within that margin. Signs are counted likewise. A percentage is null where the mean size is within the margin. Agreement between methods doesn't show that they're right.", "quantities": [{"quantity": "the reaction's enthalpy at 298 K, in kJ/mol", "methods_and_checks": ["Single points in def2-TZVPD in PySCF, on ωB97X-D3(BJ) structures (or in a few cases ωB97X-V's) that the learned potential OrbMol-v2 proposed, with harmonic thermal terms. Each is one reaction of free molecules in the gas, which was listed by rule, and the pair may react faster in another way. Against measurements on small molecules, ωB97M-V missed three of our five marks. Its reaction enthalpies are off by 7 kJ/mol on average (8%) in 27 cases with no transition metal, which passed, and by 20 (24%) in 14 with one, which missed. Its 16 rates of abstraction are off threefold on average, which passed. Its 12 other rates are off twentyfold, and their changes between like cases by 106%, which missed. The worst are its only two of transition metals: Ti(NMe2)4 with NH3 is ten million times too slow, for no known reason, and Fe(CO)4 with H2, which changes spin, 20,000 times too fast. Its 20 activation energies are off by 7 kJ/mol (42%), which missed. In that order CCSD(T), which lacks that Ti case, is off by 6%, 16%, elevenfold, eightfold and 21%. Four more cases have no calculated rate. Nearly all the rates are of silanes and germanes, and none is of Mo, W, Ru, Rh or Ir, nor of an exchange between centres, a silylation, an addition to an oxo or a transfer of O."], "members": [{"member": "BBr3 + PH3 → BBr2PH2 + HBr", "ωB97M-V": 46.2, "PW6B95-D3(BJ)": 45.0, "PBE0-D3(BJ)": 40.5, "r²SCAN-D4": 42.7}, {"member": "MoO2Br2 + PH3 → MoO2(PH2)Br + HBr", "ωB97M-V": 81.1, "PW6B95-D3(BJ)": 83.9, "PBE0-D3(BJ)": 79.7, "r²SCAN-D4": 86.8}, {"member": "ScBr3 + PH3 → Sc(PH2)Br2 + HBr", "ωB97M-V": 155.9, "PW6B95-D3(BJ)": 156.7, "PBE0-D3(BJ)": 151.8, "r²SCAN-D4": 156.9}, {"member": "SiBr4 + PH3 → PH2SiBr3 + HBr", "ωB97M-V": 55.6, "PW6B95-D3(BJ)": 53.6, "PBE0-D3(BJ)": 47.6, "r²SCAN-D4": 52.2}, {"member": "TaBr5 + PH3 → Ta(PH2)Br4 + HBr", "ωB97M-V": 78.0, "PW6B95-D3(BJ)": 78.4, "PBE0-D3(BJ)": 72.8, "r²SCAN-D4": 79.3}, {"member": "TiBr4 + PH3 → Ti(PH2)Br3 + HBr", "ωB97M-V": 112.7, "PW6B95-D3(BJ)": 117.7, "PBE0-D3(BJ)": 113.9, "r²SCAN-D4": 122.4}, {"member": "WBr5 + PH3 → W(PH2)Br4 + HBr", "note": "Its own record has doubts.", "ωB97M-V": 32.8, "PW6B95-D3(BJ)": 32.6, "PBE0-D3(BJ)": 26.4, "r²SCAN-D4": 32.1}], "agreement": {"margin": 4.0, "all methods": {"on_each_member's_sign": {"agree": 7, "disagree": 0}, "on_each_pair's_order": {"agree": 20, "disagree": 0, "too_close_to_tell": 1}}, "PW6B95-D3(BJ) against ωB97M-V": {"on_each_member's_sign": {"agree": 7, "disagree": 0}, "on_each_pair's_order": {"agree": 20, "disagree": 0, "too_close_to_tell": 1}, "mean_difference": 0.8, "mean_absolute_difference_as_percent_of_the_mean_size": 2.2, "mean_absolute_difference_in_changes_between_members_as_percent_of_their_mean_size": 5.7}, "PBE0-D3(BJ) against ωB97M-V": {"on_each_member's_sign": {"agree": 7, "disagree": 0}, "on_each_pair's_order": {"agree": 20, "disagree": 0, "too_close_to_tell": 1}, "mean_difference": -4.23, "mean_absolute_difference_as_percent_of_the_mean_size": 5.7, "mean_absolute_difference_in_changes_between_members_as_percent_of_their_mean_size": 7.4}, "r²SCAN-D4 against ωB97M-V": {"on_each_member's_sign": {"agree": 7, "disagree": 0}, "on_each_pair's_order": {"agree": 20, "disagree": 0, "too_close_to_tell": 1}, "mean_difference": 1.44, "mean_absolute_difference_as_percent_of_the_mean_size": 4.5, "mean_absolute_difference_in_changes_between_members_as_percent_of_their_mean_size": 11.3}}}, {"quantity": "the enthalpy of the fastest path's highest saddle over the free reactants at 298 K, in kJ/mol", "methods_and_checks": ["Single points in def2-TZVPD in PySCF, on ωB97X-D3(BJ) structures (or in a few cases ωB97X-V's) that the learned potential OrbMol-v2 proposed, with harmonic thermal terms. Each is one reaction of free molecules in the gas, which was listed by rule, and the pair may react faster in another way. Against measurements on small molecules, ωB97M-V missed three of our five marks. Its reaction enthalpies are off by 7 kJ/mol on average (8%) in 27 cases with no transition metal, which passed, and by 20 (24%) in 14 with one, which missed. Its 16 rates of abstraction are off threefold on average, which passed. Its 12 other rates are off twentyfold, and their changes between like cases by 106%, which missed. The worst are its only two of transition metals: Ti(NMe2)4 with NH3 is ten million times too slow, for no known reason, and Fe(CO)4 with H2, which changes spin, 20,000 times too fast. Its 20 activation energies are off by 7 kJ/mol (42%), which missed. In that order CCSD(T), which lacks that Ti case, is off by 6%, 16%, elevenfold, eightfold and 21%. Four more cases have no calculated rate. Nearly all the rates are of silanes and germanes, and none is of Mo, W, Ru, Rh or Ir, nor of an exchange between centres, a silylation, an addition to an oxo or a transfer of O."], "members": [{"member": "BBr3 + PH3 → BBr2PH2 + HBr", "ωB97M-V": 113.4, "PW6B95-D3(BJ)": 101.2, "PBE0-D3(BJ)": 81.5, "r²SCAN-D4": 84.4}, {"member": "MoO2Br2 + PH3 → MoO2(PH2)Br + HBr", "ωB97M-V": 121.6, "PW6B95-D3(BJ)": 114.9, "PBE0-D3(BJ)": 100.7, "r²SCAN-D4": 108.9}, {"member": "SiBr4 + PH3 → PH2SiBr3 + HBr", "ωB97M-V": 154.9, "PW6B95-D3(BJ)": 137.9, "PBE0-D3(BJ)": 122.8, "r²SCAN-D4": 125.1}, {"member": "TaBr5 + PH3 → Ta(PH2)Br4 + HBr", "ωB97M-V": 85.2, "PW6B95-D3(BJ)": 78.9, "PBE0-D3(BJ)": 68.1, "r²SCAN-D4": 79.3}, {"member": "TiBr4 + PH3 → Ti(PH2)Br3 + HBr", "ωB97M-V": 150.9, "PW6B95-D3(BJ)": 141.0, "PBE0-D3(BJ)": 127.9, "r²SCAN-D4": 137.1}, {"member": "WBr5 + PH3 → W(PH2)Br4 + HBr", "note": "Its own record has doubts.", "ωB97M-V": 64.3, "PW6B95-D3(BJ)": 58.8, "PBE0-D3(BJ)": 46.6, "r²SCAN-D4": 59.1}], "agreement": {"margin": 4.0, "all methods": {"on_each_member's_sign": {"agree": 6, "disagree": 0}, "on_each_pair's_order": {"agree": 14, "disagree": 0, "too_close_to_tell": 1}}, "PW6B95-D3(BJ) against ωB97M-V": {"on_each_member's_sign": {"agree": 6, "disagree": 0}, "on_each_pair's_order": {"agree": 14, "disagree": 0, "too_close_to_tell": 1}, "mean_difference": -9.6, "mean_absolute_difference_as_percent_of_the_mean_size": 8.3, "mean_absolute_difference_in_changes_between_members_as_percent_of_their_mean_size": 11.9}, "PBE0-D3(BJ) against ωB97M-V": {"on_each_member's_sign": {"agree": 6, "disagree": 0}, "on_each_pair's_order": {"agree": 14, "disagree": 0, "too_close_to_tell": 1}, "mean_difference": -23.8, "mean_absolute_difference_as_percent_of_the_mean_size": 20.7, "mean_absolute_difference_in_changes_between_members_as_percent_of_their_mean_size": 18.2}, "r²SCAN-D4 against ωB97M-V": {"on_each_member's_sign": {"agree": 6, "disagree": 0}, "on_each_pair's_order": {"agree": 14, "disagree": 0, "too_close_to_tell": 1}, "mean_difference": -16.1, "mean_absolute_difference_as_percent_of_the_mean_size": 14.0, "mean_absolute_difference_in_changes_between_members_as_percent_of_their_mean_size": 29.4}}}]}